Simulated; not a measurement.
{"property": "local vibrational modes of a defect", "host": "zinc-blende InP", "formula": "InP", "defect": "N on a site of P paired with a vacancy of P", "symbol": "N_P–v_P", "charge": "+3", "space_group_of_the_host": "F-43m", "series": ["Local modes of N on a site of P paired with another defect, in zinc-blende InP", "Local modes of N_P–v_P in zinc-blende InP, by charge", "Local modes of N_P–v_P(+3) across hosts"], "method": "Every value is calculated by DFT, and not measured, in the plane-wave PAW program VASP 6.6.1, and is in the meta-GGA r²SCAN unless it's under another method's name. The cell has 64 sites, on the lattice of r²SCAN in our DFT code, with a shifted 2×2×2 k-mesh, a cutoff of 500 eV and the PAW files In_d, N_GW_new and P_GW. Its charge has a uniform background, and its forces no correction for that. Each run began with a rough one in PBEsol, from neutral atoms, whose mismatch in charge can set off a BRMIX warning there. The form and spin that it starts from were the lowest at this charge in HSE06, in a search of many sites, shapes and spins in our DFT code, on an earlier build, in which this charge is stable for some Fermi levels. That leaves out states whose carrier spreads into the host's bands. Such a search misses a lower form in about 4% of cases. r²SCAN relaxed that start, and moved the light atom (N#1) by ±0.02 Å along three axes. The other force constants began as the perfect supercell's in r²SCAN, with guessed springs for new bonds. Those that a local mode needs were then calculated, by further moves along it, until at least 95% of it lay along calculated moves. That analysis is by our own code. To compare methods, r²SCAN, the screened hybrid HSE06 and the GGAs PBEsol and RPBE were each set to relax the defect in a cell of 64 sites with one k-point, and to move it there along the highest of those modes, up to three (only the highest of a degenerate set), allowing for a small change in their shape. All keep that one lattice. Each method's own would change its values. There is no dispersion term, spin–orbit coupling, temperature or zero-point expansion of the lattice.", "lab_check": "For modes of heavier atoms, r²SCAN passed a check against 45 measured lines in semiconductors, with none in an oxide. It found no mode for one. Its harmonic values of the rest were 2.0% off on average and 9% at worst, and its changes between defects in one host were 8% off, with the right sign in 269 of the 270 that were over 3%. HSE06 was about 2% off, and PBEsol and RPBE 3 to 4% too low. Over both H and heavier atoms, 45 isotope shifts were 4.6% off. Most of the measured lines were read in abstracts, reviews and tables, and no mode in a gap of the host's bands was among them.", "known_error": "No larger cell was tried in this host. In silicon, a cell of this size with this k-mesh mostly gave wavenumbers up to 3% lower than one of 216 sites, and another structure for H beside Pt or Ag. Harder PAW files at 950 eV changed 115 defects' modes by 0.5% on average and 7% at most. Moving every atom changed three defects' by at most 0.2%. A mode near a band's edge can count as local in one cell and not in another, and one can be missed if it's weakly localised, above all in a gap, or if it lies mostly on a displaced neighbour. Under 1,000 cm⁻¹ HSE06's values, which come from its forces, are now and then rough. ", "definitions": "A local mode here lies outside the perfect crystal's phonon bands (over 1% above their top, or in a gap and 2.5% clear of them), and has at least 30% of its kinetic energy on the light atoms and their neighbours. The defect's other atoms may have modes of their own, which are given apart, and only where they were calculated and lie over 2% above the bands. The point group is that of the atoms within about 3 Å of the defect, to 0.05 Å. Modes that it makes degenerate are given as one, at their mean, since the cell's shape and its k-points can split them, and can lower the point group too. Wavenumbers are harmonic unless they're called anharmonic, and are for each element's commonest isotope. Whether a mode shows in infrared absorption or Raman scattering isn't calculated. A light atom's force constants and own wavenumbers are with every other atom held, along its three principal axes, and aren't lines of a spectrum. Its quartiles are those of the wavenumbers among which its kinetic energy along that axis is shared once all atoms move. Inside the host's bands these are rough, since they rest mostly on the perfect crystal's force constants, and are no sharp lines. A small v is a vacancy.", "notes": ["In the search this charge was not stable in r²SCAN, so it may not occur in equilibrium."], "structure_in_r²SCAN": {"shape": "One N lies on a 4-fold site of P, with 4 In at 2.16 to 2.30 Å. A 4-fold site of P is empty, 4.28 Å from the N. Of the host's other atoms, these have drawn together: In–In from 4.18 to 3.39 Å.", "point_group": "Cs", "atoms_Å": {"N#1": "0.000 0.000 0.000", "In#2": "-1.060 1.061 1.551", "In#3": "-1.342 -1.277 -1.298", "In#4": "1.276 1.343 -1.299", "In#5": "1.331 -1.332 1.318"}, "largest_force_left_eV/Å": 0.007}, "electrons_in_r²SCAN": {"net_spin_μB": 0, "least_gap_within_one_spin_at_the_k_point_eV": 1.37, "energies_of_other_net_spins_above_it_unrelaxed_with_64_sites_and_one_k_point_eV": {"2 μB": 1.35}}, "top_of_the_host's_phonon_bands_in_r²SCAN": "341 cm⁻¹, from the force constants of a perfect cell of 216 sites. Those lack the long-range field of the longest longitudinal optical waves, which may lie higher, or in a gap. Without that field a gap among the optical bands can also close, and a mode in it then isn't listed.", "local_modes": [{"r²SCAN_wavenumber_cm⁻¹": 502, "degeneracy": 1, "lies": "47% above the host's phonon bands", "motion": "It mainly stretches In#2–N#1.", "shares_of_its_kinetic_energy": {"N#1": 0.94, "In#2": 0.04}, "moves_for_a_longest_of_1": {"N#1": "0.36 -0.37 -0.85", "In#2": "-0.03 0.03 0.05"}, "changes_of_bonds_with_those_moves": {"N#1–In#2": 1.05, "N#1–In#3": -0.5, "N#1–In#4": -0.49}, "direction_of_N#1's_move": "23° from a ⟨111⟩ direction", "isotopes_in_r²SCAN": [{"change": "¹⁵N in place of ¹⁴N at N#1", "wavenumber_cm⁻¹": 486, "shift_cm⁻¹": -16.0}], "by_method_with_64_sites_and_one_k_point_cm⁻¹": {"r²SCAN": 508, "HSE06": 518, "PBEsol": 493, "RPBE": 493, "r²SCAN with harder PAW files at 950 eV": 506}, "methods'_range_as_%_of_their_mean": 5.0}, {"r²SCAN_wavenumber_cm⁻¹": 436, "degeneracy": 1, "lies": "28% above the host's phonon bands", "shares_of_its_kinetic_energy": {"N#1": 0.94}, "moves_for_a_longest_of_1": {"N#1": "-0.71 -0.71 0.01"}, "changes_of_bonds_with_those_moves": {"N#1–In#3": -0.85, "N#1–In#4": 0.86}, "direction_of_N#1's_move": "0° from a ⟨110⟩ direction", "isotopes_in_r²SCAN": [{"change": "¹⁵N in place of ¹⁴N at N#1", "wavenumber_cm⁻¹": 422, "shift_cm⁻¹": -13.8}], "by_method_with_64_sites_and_one_k_point_cm⁻¹": {"r²SCAN": 436, "HSE06": 436, "PBEsol": 428, "RPBE": 432, "r²SCAN with harder PAW files at 950 eV": 437}, "methods'_range_as_%_of_their_mean": 1.8}, {"r²SCAN_wavenumber_cm⁻¹": 394, "degeneracy": 1, "lies": "15% above the host's phonon bands", "shares_of_its_kinetic_energy": {"N#1": 0.91}, "moves_for_a_longest_of_1": {"N#1": "-0.60 0.60 -0.53"}, "changes_of_bonds_with_those_moves": {"N#1–In#2": -0.24, "N#1–In#3": -0.34, "N#1–In#4": -0.34, "N#1–In#5": 1.04}, "direction_of_N#1's_move": "4° from a ⟨111⟩ direction", "isotopes_in_r²SCAN": [{"change": "¹⁵N in place of ¹⁴N at N#1", "wavenumber_cm⁻¹": 382, "shift_cm⁻¹": -12.0}], "by_method_with_64_sites_and_one_k_point_cm⁻¹": {"r²SCAN": 391, "HSE06": 397, "PBEsol": 389, "RPBE": 382, "r²SCAN with harder PAW files at 950 eV": 392}, "methods'_range_as_%_of_their_mean": 3.9}], "light_atoms_in_r²SCAN": [{"atom": "N#1", "neighbours_Å": {"In#2": 2.158, "In#3": 2.262, "In#4": 2.263, "In#5": 2.299}, "principal_axes": [{"axis": "-0.36 0.37 0.86", "force_constant_eV/Å²": 12.3, "own_wavenumber_cm⁻¹": 489, "quartiles_cm⁻¹": [500, 500, 500]}, {"axis": "0.71 0.71 -0.01", "force_constant_eV/Å²": 9.33, "own_wavenumber_cm⁻¹": 426, "quartiles_cm⁻¹": [440, 440, 440]}, {"axis": "0.61 -0.60 0.51", "force_constant_eV/Å²": 7.56, "own_wavenumber_cm⁻¹": 383, "quartiles_cm⁻¹": [390, 390, 390]}]}], "bonds_by_method_with_64_sites_and_one_k_point_Å": {"N#1–In#2": {"r²SCAN": 2.158, "HSE06": 2.151, "PBEsol": 2.159, "RPBE": 2.169, "r²SCAN with harder PAW files at 950 eV": 2.157}}, "host_crystal": {"primitive_cell_Å": ["2.9534 -2.9534 0.0000", "-2.9534 0.0000 -2.9533", "2.9534 2.9534 0.0000"], "supercell_matrices": {"64 sites": [[-2, -4, -2], [-2, 0, 2], [-2, 0, -2]]}}, "run_times": ["r²SCAN relaxation, force constants and local modes, in VASP, in the small cell, on a 2×2×2 k-mesh (63 atoms): 3,003 s on 32 vCPUs (Intel Xeon).", "r²SCAN relaxation and displacements, in VASP, in the small cell (63 atoms): 1,395 s on 16 vCPUs (AMD EPYC).", "HSE06 relaxation and displacements, in VASP, in the small cell (63 atoms): 3,380 s on 32 vCPUs (AMD EPYC).", "PBEsol relaxation and displacements, in VASP, in the small cell (63 atoms): 459 s on 16 vCPUs (AMD EPYC).", "RPBE relaxation and displacements, in VASP, in the small cell (63 atoms): 523 s on 16 vCPUs (AMD EPYC).", "r²SCAN relaxation and displacements, in VASP, in the small cell, with harder PAW files at 950 eV (63 atoms): 5,015 s on 16 vCPUs (Intel Xeon).", "r²SCAN single point at another spin, in VASP, in the small cell (63 atoms): 330 s on 16 vCPUs (Intel Xeon)."]}